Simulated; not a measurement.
{"material": "I4/mmm Bi₂O₂Se(103) on P-4m2 Ga₂AsP(100) [zincblende (110)]", "family": "junctions of semiconductors and insulators", "design": {"substrate": "Ga2AsP", "film": "Bi2O2Se", "fit": 1}, "method": "One abrupt interface between two stoichiometric slabs in vacuum, at 0 K, with the film strained to the substrate. Indices are on the axes of each space group's standard setting. Each crystal was relaxed beforehand in r²SCAN+rVV10 in VASP. The learned potential PET-MAD ranked its faces and endings, and with D3 chose the arrangement, and but for magnetic metals and some other magnets set the film's thinning and inner displacements and each slab's far face, which DFT holds as they are. r²SCAN+rVV10 in our DFT code (PAW, 480 eV, dipole correction) relaxed up to 6 Å on each side of the interface, and the same atoms of each slab alone, for up to three pairs of endings. The values are those of the pair with the highest work of separation less the cost of its two cuts, which is the potential's less what the bare slabs gain in DFT. Band edges are those of the unstrained bulk crystals in HSE06, plus any spin–orbit shift, lined up by the atoms' potentials in each slab's middle, and followed to the interface along any field there. The spin–orbit shifts of Bi₂O₂Se are HSE06's own, on that build. They're how far the whole zone's edges move, against the mean potential, when the coupling is turned on. The spin–orbit shifts of Ga₂AsP are from r²SCAN in VASP.", "check_against_measurements": {"summary": "The valence offsets were compared with published measurements on 103 pairs, whatever face was measured, and the conduction offsets on 40, many of them derived from measured gaps. They were 0.91 and 0.93 eV off (root mean square). Half of the valence offsets were within 0.38 eV, but 19 missed by over 1 eV, and the worst by 3.9 eV. Sorted afterwards, those with a face that is said to be made neutral by a partly filled plane, or with a warning of a field, did no better than predicting no change, and those with a gap of over 6 eV were about 1.2 eV off. The work and the dipole are unchecked. About a fifth of the library was added after this comparison: most of its magnets, ordered alloys and semimetals, every crystal of over 24 atoms, and those with Pr, Nd or a noble gas.", "properties": {"valence offset": {"bar": "missed, with a mean error in a change of 0.92 eV, against a bar of 0.35 and 1.76 for predicting no change", "least_change_taken_as_resolved": "0.95 eV"}, "conduction offset": {"bar": "missed, with a mean error in a change of 0.70 eV, against a bar of 0.35 and 1.42 for predicting no change", "least_change_taken_as_resolved": "0.95 eV"}}}, "known_limit": "Our DFT code often warns that a k-mesh, which is shifted off Γ, lacks the crystal's symmetry. For 107 bulk crystals with that warning, the HSE06 gaps were within 0.1 eV of VASP's. Its effect on the slabs is untested.", "warnings": ["Under this face, Ga₂AsP's ordered cell has planes with unlike shares of As and P, where a random alloy's are alike. So its bare levels and the values belong to this ordering and ending, and needn't be the alloy's.", "Ga₂AsP is a small ordered cell, which stands for a crystal whose mixed atoms are usually disordered. Its gap and band edges may differ from a random one's by a few tenths of an eV.", "Nothing tests how far the two crystals would react in time, or whether this interface could be grown. Other faces, endings or oxygen contents can give very different values."], "caution": "Some of these results are doubtful; see the notes after them.", "substrate": {"formula": "Ga2AsP", "space_group": "P-4m2", "lattice_lengths_A": [3.912, 3.912, 5.561], "face": "(100)", "cells_in_the_ending": 1, "outer_planes_before_relaxing": "GaP, GaAs at 2.0 Å", "on_the_relaxed_bare_face": "each element's outermost atom lies at a depth of 0.0 Å for P, 0.5 Å for Ga and 2.1 Å for As", "hse06_gap_eV": 1.76, "r2scan_rvv10_gap_without_spin_orbit_coupling_eV": 1.45, "spin_orbit_coupling_included": true, "bare_ionisation_energy_eV": 5.4, "bare_electron_affinity_eV": 3.64}, "film": {"formula": "Bi2O2Se", "space_group": "I4/mmm", "lattice_lengths_A": [3.884, 3.884, 12.224], "face": "(103)", "cells_in_the_ending": 1, "outer_planes_before_relaxing": "O, BiSe at 0.6 Å, Bi at 0.9 Å, O at 1.4 Å", "on_the_relaxed_bare_face": "each element's outermost atom lies at a depth of 0.0 Å for O, 0.6 Å for Bi and 0.9 Å for Se", "note": "The lattice lengths are the unstrained crystal's, and the bare levels the strained film's.", "hse06_gap_eV": 0.86, "r2scan_rvv10_gap_without_spin_orbit_coupling_eV": 0.85, "spin_orbit_coupling_included": true, "bare_ionisation_energy_eV": 5.49, "bare_electron_affinity_eV": 4.63}, "fit": "2 cells of Bi₂O₂Se(103) on 3 of Ga₂AsP(100), with [010] along [010], in 65.3 Å² and 152 atoms; the film is strained by +0.7% and −1.2% in the plane and +0.9% along its normal", "values": {"valence_offset_eV": -0.8, "conduction_offset_eV": -1.7, "work_of_separation_J_per_m2": 0.82, "shortest_distance_across_A": 1.65, "interface_dipole_eV": -0.71, "alignment": "staggered (type II), with the lower conduction edge in Bi₂O₂Se and the higher valence edge in Ga₂AsP"}, "standard_errors": {}, "definitions": {"valence_offset_eV": "The film's valence edge less the substrate's.", "conduction_offset_eV": "The film's conduction edge less the substrate's.", "work_of_separation_J_per_m2": "The energy to part the interface into two relaxed slabs, with the film still strained.", "shortest_distance_across_A": "The shortest distance between an atom of the substrate and one of the film.", "interface_dipole_eV": "How far joining raises the film's levels against the substrate's, from where a common vacuum level puts them."}, "search": ["the learned potential PET-MAD, with D3's dispersion, relaxed 32 placings of 2 pairs of endings, and has a work of separation of 0.82 J/m² for this one", "Ga₂AsP ends, before relaxing and in one cell of its face, in GaP, GaAs at 2.0 Å", "Bi₂O₂Se ends, before relaxing and in one cell of its face, in O, BiSe at 0.6 Å, Bi at 0.9 Å, O at 1.4 Å", "Ga₂AsP's indices are on its ordered cell's axes, and its (100) is the (110) face of its parent zincblende"], "other_endings": ["in the same DFT with Ga₂AsP ending in GaAs, GaP at 2.0 Å, which ranks 0.18 J/m² behind: valence offset −0.70 eV, conduction offset −1.60 eV, dipole −0.60 eV and work of separation 0.63 J/m², with a bare ionisation energy of 5.39 eV for Ga₂AsP and O–Ga nearest across (its joined cell's furthest atom, of O, moved 0.75 Å)"], "bonding": "shortest distance across 1.65 Å (O–P, the film's atom first); contacts within 1.17 times their covalent radii and 0.7 Å of both atoms' shortest: O–P 1.5 per nm² at 1.65 Å, O–Ga 1.5 per nm² at 1.98 Å, Se–Ga 1.5 per nm² at 2.51 Å, Bi–Ga 1.5 per nm² at 2.75 Å", "structure": {"cell_A": [[3.912, 0.0, 0.0], [0.0, 16.683, 0.0], [0.0, 0.0, 60.48]], "symbols": "Ga As Ga P Ga As Ga P Ga As Ga P Ga As Ga P Ga As Ga P Ga As Ga P Ga As Ga P Ga As Ga P Ga As Ga P Ga As Ga P Ga As Ga P Ga As Ga P Ga As Ga P Ga As Ga P Ga As Ga P Ga As Ga P Ga As Ga P Ga As Ga P O Bi Se Bi O O Bi Se Bi O O Bi Se Bi O O Bi Se Bi O O Bi Se Bi O O Bi Se Bi O O Bi Se Bi O O Bi Se Bi O O Bi Se Bi O O Bi Se Bi O O Bi Se Bi O O Bi Se Bi O O Bi Se Bi O O Bi Se Bi O O Bi Se Bi O O Bi Se Bi O", "substrate_atoms": 72, "positions_from_the_learned_potential_A": [[1.96, 4.55, 8.55], [0.0, 0.17, 7.82], [0.01, 1.43, 9.94], [1.96, 2.78, 10.09], [1.96, 4.15, 12.04], [0.0, 0.04, 11.98], [0.0, 1.44, 13.97], [1.96, 2.78, 13.97], [1.96, 4.12, 15.92], [0.0, 0.0, 15.92], [0.0, 1.44, 17.88], [1.96, 2.78, 17.88], [1.96, 4.12, 19.83], [0.0, 0.0, 19.83], [0.0, 1.44, 21.79], [1.96, 2.78, 21.79], [1.96, 4.12, 23.75], [0.0, 0.0, 23.75], [3.91, 1.43, 25.75], [1.96, 2.85, 25.8], [1.95, 4.3, 27.78], [3.91, 16.5, 27.61], [3.91, 1.36, 29.39], [1.95, 2.64, 29.46], [1.96, 10.11, 8.55], [0.0, 5.73, 7.82], [0.01, 7.0, 9.94], [1.96, 8.34, 10.09], [1.96, 9.71, 12.04], [0.0, 5.6, 11.98], [0.0, 7.0, 13.97], [1.96, 8.34, 13.97], [1.96, 9.68, 15.92], [0.0, 5.56, 15.92], [0.0, 7.0, 17.88], [1.96, 8.34, 17.88], [1.96, 9.68, 19.83], [0.0, 5.56, 19.83], [0.0, 7.0, 21.79], [1.96, 8.34, 21.79], [1.96, 9.68, 23.75], [0.0, 5.56, 23.75], [3.91, 6.94, 25.77], [1.95, 8.25, 25.62], [1.95, 9.69, 27.42], [3.91, 5.76, 27.95], [3.91, 7.62, 29.74], [1.95, 8.86, 29.57], [1.96, 15.67, 8.55], [0.0, 11.29, 7.82], [0.01, 12.56, 9.94], [1.96, 13.91, 10.09], [1.96, 15.27, 12.04], [0.0, 11.16, 11.98], [0.0, 12.56, 13.97], [1.96, 13.9, 13.97], [1.96, 15.24, 15.92], [0.0, 11.12, 15.92], [0.0, 12.56, 17.88], [1.96, 13.9, 17.88], [1.96, 15.24, 19.83], [0.0, 11.12, 19.83], [0.0, 12.56, 21.79], [1.96, 13.9, 21.79], [1.96, 15.24, 23.75], [0.0, 11.12, 23.75], [3.91, 12.62, 25.61], [1.95, 13.9, 25.65], [1.96, 15.07, 27.71], [3.91, 11.04, 27.39], [3.91, 12.31, 29.38], [1.96, 13.65, 29.58], [1.86, 14.38, 52.66], [1.87, 12.17, 52.1], [3.89, 9.72, 51.82], [3.6, 15.26, 51.81], [3.84, 13.08, 51.3], [1.92, 11.87, 49.9], [1.94, 9.6, 49.46], [2.04, 15.3, 49.27], [3.86, 12.73, 48.99], [3.9, 10.53, 48.48], [1.95, 9.18, 47.1], [3.91, 15.27, 46.52], [1.95, 12.67, 46.39], [3.91, 10.12, 46.25], [3.91, 7.84, 45.68], [3.91, 14.87, 44.26], [3.91, 12.63, 43.69], [1.95, 10.02, 43.55], [1.95, 15.82, 43.42], [1.95, 13.54, 42.84], [3.91, 12.23, 41.42], [3.91, 9.98, 40.85], [3.91, 15.71, 40.72], [1.95, 13.17, 40.58], [1.95, 10.89, 40.01], [3.91, 9.58, 38.59], [1.96, 15.67, 38.01], [3.91, 13.06, 37.88], [1.95, 10.52, 37.74], [1.95, 8.24, 37.17], [1.95, 15.28, 35.76], [1.96, 13.03, 35.15], [3.9, 10.45, 34.72], [1.96, 7.81, 34.94], [3.91, 13.98, 34.34], [1.95, 12.71, 32.83], [1.96, 10.51, 32.08], [3.91, 7.55, 32.23], [0.0, 13.76, 32.1], [0.0, 11.48, 31.16], [3.81, 6.04, 52.66], [3.82, 3.83, 52.1], [1.94, 1.38, 51.82], [1.65, 6.92, 51.81], [1.89, 4.74, 51.3], [3.88, 3.53, 49.9], [3.89, 1.26, 49.46], [0.09, 6.96, 49.27], [1.91, 4.39, 48.99], [1.94, 2.19, 48.48], [3.91, 0.84, 47.1], [1.96, 6.93, 46.52], [3.91, 4.32, 46.39], [1.95, 1.78, 46.25], [1.95, 16.19, 45.68], [1.95, 6.53, 44.26], [1.96, 4.29, 43.69], [3.91, 1.68, 43.55], [3.91, 7.47, 43.42], [3.91, 5.2, 42.84], [1.95, 3.88, 41.42], [1.96, 1.64, 40.85], [1.95, 7.37, 40.72], [3.91, 4.83, 40.58], [3.91, 2.55, 40.01], [1.95, 1.24, 38.59], [3.91, 7.33, 38.01], [1.95, 4.72, 37.88], [3.91, 2.18, 37.74], [3.91, 16.58, 37.17], [3.91, 6.94, 35.75], [3.91, 4.52, 35.13], [1.95, 2.11, 35.15], [0.0, 16.28, 34.97], [1.95, 5.56, 34.33], [3.91, 4.25, 32.89], [3.91, 1.6, 32.13], [1.95, 16.24, 32.32], [1.95, 5.21, 32.16], [1.95, 3.06, 31.03]], "relaxed_positions_A": [[1.96, 4.55, 8.55], [0.0, 0.17, 7.82], [0.01, 1.43, 9.94], [1.96, 2.78, 10.09], [1.96, 4.15, 12.04], [0.0, 0.04, 11.98], [0.0, 1.44, 13.97], [1.96, 2.78, 13.97], [1.96, 4.12, 15.92], [0.0, 0.0, 15.92], [0.0, 1.44, 17.88], [1.96, 2.78, 17.88], [1.96, 4.12, 19.83], [0.0, 0.0, 19.83], [0.0, 1.44, 21.79], [1.96, 2.78, 21.79], [1.96, 4.12, 23.75], [0.0, 0.0, 23.75], [3.91, 1.44, 25.75], [1.96, 2.85, 25.82], [1.95, 4.31, 27.8], [3.91, 16.5, 27.62], [3.91, 1.35, 29.42], [1.95, 2.63, 29.45], [1.96, 10.11, 8.55], [0.0, 5.73, 7.82], [0.01, 7.0, 9.94], [1.96, 8.34, 10.09], [1.96, 9.71, 12.04], [0.0, 5.6, 11.98], [0.0, 7.0, 13.97], [1.96, 8.34, 13.97], [1.96, 9.68, 15.92], [0.0, 5.56, 15.92], [0.0, 7.0, 17.88], [1.96, 8.34, 17.88], [1.96, 9.68, 19.83], [0.0, 5.56, 19.83], [0.0, 7.0, 21.79], [1.96, 8.34, 21.79], [1.96, 9.68, 23.75], [0.0, 5.56, 23.75], [3.91, 6.95, 25.76], [1.96, 8.26, 25.61], [1.95, 9.68, 27.43], [3.91, 5.78, 27.94], [3.91, 7.62, 29.72], [1.95, 8.88, 29.58], [1.96, 15.67, 8.55], [0.0, 11.29, 7.82], [0.01, 12.56, 9.94], [1.96, 13.91, 10.09], [1.96, 15.27, 12.04], [0.0, 11.16, 11.98], [0.0, 12.56, 13.97], [1.96, 13.9, 13.97], [1.96, 15.24, 15.92], [0.0, 11.12, 15.92], [0.0, 12.56, 17.88], [1.96, 13.9, 17.88], [1.96, 15.24, 19.83], [0.0, 11.12, 19.83], [0.0, 12.56, 21.79], [1.96, 13.9, 21.79], [1.96, 15.24, 23.75], [0.0, 11.12, 23.75], [3.91, 12.62, 25.61], [1.96, 13.9, 25.65], [1.95, 15.07, 27.7], [3.91, 11.05, 27.4], [3.91, 12.31, 29.39], [1.95, 13.66, 29.59], [1.86, 14.38, 52.69], [1.87, 12.17, 52.13], [3.89, 9.72, 51.85], [3.6, 15.26, 51.84], [3.84, 13.08, 51.33], [1.92, 11.87, 49.93], [1.94, 9.6, 49.49], [2.04, 15.3, 49.3], [3.86, 12.73, 49.02], [3.9, 10.53, 48.51], [1.95, 9.18, 47.13], [3.91, 15.27, 46.56], [1.95, 12.66, 46.42], [3.91, 10.12, 46.28], [3.91, 7.84, 45.71], [3.91, 14.87, 44.29], [3.91, 12.62, 43.72], [1.95, 10.02, 43.59], [1.96, 15.81, 43.45], [1.95, 13.54, 42.87], [3.91, 12.22, 41.46], [3.91, 9.98, 40.88], [3.91, 15.71, 40.75], [1.96, 13.17, 40.61], [1.95, 10.89, 40.04], [3.91, 9.58, 38.62], [1.96, 15.67, 38.05], [3.91, 13.06, 37.91], [1.96, 10.52, 37.78], [1.95, 8.24, 37.2], [1.95, 15.28, 35.8], [1.96, 13.08, 35.14], [3.91, 10.43, 34.74], [1.96, 7.82, 34.97], [3.91, 13.99, 34.35], [1.96, 12.73, 32.84], [1.96, 10.56, 32.12], [3.91, 7.52, 32.23], [0.0, 13.81, 32.08], [-0.0, 11.49, 31.19], [3.81, 6.03, 52.69], [3.82, 3.83, 52.13], [1.94, 1.38, 51.85], [1.65, 6.92, 51.84], [1.89, 4.74, 51.33], [3.88, 3.52, 49.93], [3.89, 1.25, 49.49], [0.09, 6.96, 49.3], [1.91, 4.39, 49.02], [1.94, 2.19, 48.51], [3.91, 0.84, 47.13], [1.96, 6.93, 46.56], [3.91, 4.32, 46.42], [1.96, 1.78, 46.28], [1.95, 16.18, 45.71], [1.95, 6.53, 44.29], [1.96, 4.28, 43.72], [3.91, 1.67, 43.59], [3.91, 7.47, 43.45], [3.91, 5.19, 42.87], [1.95, 3.88, 41.46], [1.96, 1.64, 40.88], [1.95, 7.37, 40.75], [3.91, 4.82, 40.61], [3.91, 2.55, 40.04], [1.95, 1.23, 38.62], [3.91, 7.33, 38.05], [1.95, 4.72, 37.91], [3.91, 2.18, 37.78], [3.91, 16.58, 37.2], [3.91, 6.93, 35.78], [3.91, 4.54, 35.13], [1.95, 2.11, 35.21], [0.0, 16.31, 34.99], [1.95, 5.54, 34.33], [3.91, 4.22, 32.9], [3.91, 1.65, 32.16], [1.95, 16.22, 32.4], [1.95, 5.22, 32.16], [1.95, 3.02, 31.05]], "largest_force_eV_per_A": 0.069}, "notes_on_the_results": {"warnings": ["The comparison with measurements had no search of the whole zone, and took every spin–orbit shift from r²SCAN, so it doesn't test how the edges of Bi₂O₂Se are found here."]}, "run_times": ["structure search with the learned potential PET-MAD and D3 (152 atoms): 406 s on 16 vCPUs (AMD EPYC).", "r²SCAN+rVV10 potentials and edges of a bulk crystal in our DFT code, 2 runs (4 to 5 atoms): 5 to 7 s each on 16 vCPUs (AMD EPYC, Intel Xeon).", "HSE06 band edges of a bulk crystal in our DFT code, 2 runs (4 to 5 atoms): 6 s each on 16 vCPUs (AMD EPYC).", "r²SCAN+rVV10 relaxation of a slab in our DFT code, 5 runs (72 to 152 atoms): 57 to 664 s each on 16 vCPUs (AMD EPYC, Intel Xeon).", "r²SCAN+rVV10 single point of a slab in our DFT code, 5 runs (72 to 152 atoms): 54 to 759 s each on 16 vCPUs (AMD EPYC).", "HSE06 band edges of Ga₂AsP, at listed points and over the zone, in our DFT code (4 atoms): 11 s on 16 vCPUs (Intel Xeon).", "HSE06 band edges of Bi₂O₂Se, at listed points and over the zone, in our DFT code (5 atoms): 14 s on 16 vCPUs (AMD EPYC).", "HSE06 band edges of Bi₂O₂Se over the zone, without and with spin–orbit coupling, each started from r²SCAN, in our DFT code (5 atoms): 34 s on 16 vCPUs (Intel Xeon)."]}